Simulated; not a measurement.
{"material": "amorphous Si₅₃La₂₉Al₁₈ oxide", "family": "silicate, aluminate and oxynitride glasses", "design": {"Al": 18, "Mg": 0, "Sr": 0, "La": 29, "Y": 0, "Sc": 0, "Ta": 0, "Ti": 0, "nitrogen": 0}, "nominal_atomic_percent": {"Si": 19.17, "La": 10.49, "Al": 6.51, "O": 63.83}, "method": "One small cell of this glass, which a learned potential quenched from the melt. r²SCAN in the DFT code relaxed the atoms without spin, in a cell whose volume the potential had set, and HSE06 was run on the result. A gap lies between a cell's highest filled and lowest empty levels at Γ, so tail and defect states count. The formation energy is from the elements' crystals and O₂ and N₂ molecules, with no correction. The quench is many orders of magnitude faster than any real melt's, and the glass has no hydrogen or pores, so a deposited film may be denser or lighter. This composition may crystallise or unmix when it is really melted.", "check_against_measurements": "None of these values has been checked against measurements.", "atoms_in_the_cell": {"Al": 5, "La": 9, "O": 53, "Si": 16}, "shows_crystalline_order": false, "formation_energy_ev_per_atom": -3.192, "r2scan_gap_ev": 4.325, "hse06_gap_ev": 5.465, "relaxation": {"converged": true, "steps": 8, "energy_change_ev": -0.15, "largest_force_left_ev_per_angstrom": 0.046}, "structure_from_the_learned_potential": {"cubic_cell_side_angstrom": 10.658, "positions_angstrom": {"Al": [[7.105, 7.043, 10.228], [5.042, 3.028, 5.81], [5.355, 6.237, 2.313], [8.999, 9.29, 5.963], [4.08, 9.003, 4.103]], "La": [[1.56, 6.991, 6.512], [6.718, 0.861, 3.82], [2.08, 6.372, 2.796], [4.648, 9.174, 0.866], [8.16, 4.463, 8.11], [4.128, 5.222, 10.095], [8.777, 10.043, 0.581], [3.317, 0.898, 8.639], [9.021, 5.946, 3.717]], "O": [[6.336, 4.752, 2.068], [8.489, 1.211, 2.305], [0.746, 7.906, 10.004], [2.278, 2.044, 3.004], [2.601, 5.245, 5.4], [5.555, 4.354, 4.682], [6.317, 1.774, 6.019], [6.929, 0.307, 8.062], [6.81, 2.698, 0.404], [4.478, 1.878, 4.458], [7.551, 5.155, 10.415], [1.415, 1.599, 9.39], [5.963, 4.235, 7.098], [9.443, 0.781, 9.618], [5.722, 7.063, 0.696], [6.949, 9.47, 2.403], [6.255, 6.528, 8.694], [10.267, 3.362, 9.23], [10.302, 5.817, 9.219], [3.814, 5.456, 1.68], [4.303, 7.578, 3.122], [8.397, 8.475, 4.49], [5.787, 9.262, 4.632], [2.254, 10.615, 6.856], [4.798, 1.941, 1.924], [2.419, 8.205, 1.41], [0.024, 6.243, 1.388], [2.711, 9.769, 10.149], [1.936, 4.728, 10.016], [0.328, 9.837, 1.014], [10.407, 2.635, 3.428], [5.447, 8.827, 7.696], [3.506, 3.082, 6.778], [5.275, 0.513, 10.465], [1.222, 4.549, 7.454], [2.526, 8.854, 4.983], [8.479, 2.433, 7.377], [5.577, 6.704, 6.12], [3.674, 6.793, 8.036], [7.904, 5.382, 5.746], [4.379, 2.91, 10.046], [3.913, 10.449, 3.027], [1.272, 2.908, 5.402], [8.331, 0.272, 5.733], [10.538, 2.168, 0.85], [8.811, 7.481, 0.005], [6.789, 6.925, 3.313], [0.931, 0.428, 4.535], [8.727, 3.838, 1.864], [6.942, 8.908, 9.811], [0.12, 9.122, 6.068], [0.307, 6.498, 4.583], [8.176, 8.723, 7.41]], "Si": [[1.066, 1.982, 4.108], [3.765, 1.439, 3.1], [0.714, 4.545, 9.042], [6.268, 5.248, 5.812], [10.59, 1.849, 9.888], [7.329, 4.136, 1.013], [7.595, 1.22, 6.877], [1.457, 10.002, 5.63], [1.515, 9.017, 0.322], [9.545, 2.41, 2.073], [6.935, 8.478, 3.727], [2.221, 3.92, 6.231], [6.925, 9.349, 8.23], [5.308, 2.021, 0.348], [5.183, 7.204, 7.625], [10.308, 6.821, 10.585]]}}, "structure_relaxed_by_dft": {"cubic_cell_side_angstrom": 10.658, "positions_angstrom": {"Al": [[7.092, 7.041, 10.223], [5.038, 3.039, 5.828], [5.388, 6.241, 2.333], [8.995, 9.319, 5.969], [4.058, 9.02, 4.098]], "La": [[1.522, 6.929, 6.497], [6.736, 0.907, 3.835], [2.078, 6.331, 2.682], [4.62, 9.163, 0.85], [8.136, 4.491, 8.098], [4.099, 5.228, 10.08], [8.817, 10.037, 0.573], [3.348, 0.906, 8.615], [8.988, 5.958, 3.653]], "O": [[6.525, 4.833, 2.16], [8.517, 1.224, 2.303], [0.721, 7.901, 9.872], [2.277, 2.073, 3.05], [2.57, 5.199, 5.467], [5.476, 4.384, 4.703], [6.318, 1.79, 6.044], [6.929, 0.295, 8.076], [6.796, 2.705, 0.494], [4.492, 1.875, 4.478], [7.521, 5.13, 10.399], [1.473, 1.709, 9.364], [5.981, 4.239, 7.098], [9.542, 0.729, 9.59], [5.725, 7.05, 0.704], [6.95, 9.514, 2.427], [6.237, 6.535, 8.694], [10.224, 3.355, 9.323], [10.29, 5.793, 9.161], [3.898, 5.382, 1.726], [4.261, 7.62, 3.076], [8.385, 8.531, 4.495], [5.758, 9.298, 4.649], [2.25, 10.653, 6.82], [4.766, 1.996, 1.946], [2.461, 8.062, 1.189], [0.025, 6.274, 1.324], [2.689, 9.799, 10.083], [1.884, 4.765, 10.101], [0.347, 9.721, 0.995], [10.416, 2.646, 3.446], [5.426, 8.832, 7.713], [3.523, 3.053, 6.829], [5.26, 0.529, 10.511], [1.242, 4.486, 7.525], [2.501, 8.843, 4.98], [8.446, 2.444, 7.449], [5.546, 6.711, 6.132], [3.65, 6.809, 8.033], [7.867, 5.401, 5.701], [4.409, 2.925, 10.029], [3.881, 10.472, 3.018], [1.289, 2.85, 5.46], [8.346, 0.317, 5.774], [10.62, 2.068, 0.882], [8.808, 7.462, 10.611], [6.752, 6.984, 3.362], [0.909, 0.406, 4.507], [8.822, 3.824, 1.782], [6.942, 8.908, 9.812], [0.115, 9.125, 6.075], [0.272, 6.448, 4.536], [8.148, 8.72, 7.388]], "Si": [[1.063, 1.972, 4.137], [3.765, 1.459, 3.117], [0.701, 4.507, 9.101], [6.237, 5.262, 5.813], [10.641, 1.836, 9.901], [7.376, 4.143, 1.027], [7.582, 1.238, 6.916], [1.445, 10.003, 5.63], [1.521, 8.966, 0.205], [9.595, 2.396, 2.06], [6.922, 8.533, 3.75], [2.226, 3.866, 6.299], [6.913, 9.336, 8.234], [5.293, 2.042, 0.375], [5.159, 7.21, 7.635], [10.307, 6.827, 10.51]]}}, "run_times": ["a learned potential's quench at 7 K/ps in LAMMPS, 4 melts to a run, 4 runs (398 to 401 atoms): 4,823 to 4,955 s each on 4 vCPUs (AMD EPYC).", "a learned potential's quench of 6 small cells in LAMMPS (80 atoms): 303 s on 4 vCPUs (AMD EPYC).", "r²SCAN relaxation, 6 runs (80 to 83 atoms): 30 to 73 s each on 16 vCPUs (AMD EPYC).", "r²SCAN single point, 6 runs (80 to 83 atoms): 6 to 11 s each on 16 vCPUs (AMD EPYC, Intel Xeon).", "HSE06 single point, 6 runs (80 to 83 atoms): 14 to 23 s each on 16 vCPUs (AMD EPYC)."]}